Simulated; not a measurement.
{"material": "I4/m Ti₅Te₄(110) on I-42d CdSnAs₂(110)", "family": "metals on semiconductors and insulators", "design": {"substrate": "CdSnAs2", "film": "Ti5Te4", "fit": 1}, "method": "One abrupt interface between two stoichiometric slabs in vacuum, at 0 K, with the film strained to the substrate. Indices are on the axes of each space group's standard setting. Each crystal was relaxed beforehand in r²SCAN+rVV10 in VASP. The learned potential PET-MAD ranked its faces and endings, and with D3 chose the arrangement, and but for magnetic metals and some other magnets set the film's thinning and inner displacements and each slab's far face, which DFT holds as they are. r²SCAN+rVV10 in our DFT code (PAW, 480 eV, dipole correction) relaxed up to 6 Å on each side of the interface, and the same atoms of each slab alone, for up to three pairs of endings. The values are those of the pair with the highest work of separation less the cost of its two cuts, which is the potential's less what the bare slabs gain in DFT. Band edges are those of the unstrained bulk crystals in HSE06, plus any spin–orbit shift from r²SCAN in VASP, lined up by the atoms' potentials in each slab's middle, and followed to the interface along any field there.", "check_against_measurements": {"summary": "The barriers were compared with published measurements on 249 pairs, whatever face was measured and with a pair's two barriers related by its measured gap, and were 0.45 eV off for electrons and 0.53 for holes (root mean square), with the largest misses on wide gaps. Their differences between two substrates under one metal beat predicting none, though for electrons only narrowly without the gaps of over 5 eV, but those between two metals on one substrate didn't: they were 0.44 eV off against 0.38, though 70% of those measured at 0.2 eV or more had the right sign. The works were compared with those of 62 pairs, mostly from liquid drops on ceramics or glass and then raised by 28% (the median by which the solid metals' calculated surface energies exceed their liquids' measured surface tensions), and were 0.76 J/m² too high on average, most of all on nitrides, SiC and diamond, and their differences were worse than predicting none (1.04 against 0.54 J/m²). The dipole is unchecked. Where two metals' barriers were calculated to differ by 0.65 eV or more, the measured difference was typically a third of that, so a ranking of metals is the calculation's, and may not hold in real contacts. The 25 electron barriers that were calculated at 0.6 eV or less, with 1.5 eV or more for holes, were 0.5 eV too low on average. About a fifth of the library was added after this comparison: most of its magnets, ordered alloys and semimetals, every crystal of over 24 atoms, and those with Pr, Nd or a noble gas. Eleven electron barriers with those metals, seven of them Cr's, were then 0.77 eV off, or 0.43 without Cr on BN, which was 2.2 eV too low. Three more were stopped unfinished.", "properties": {"electron barrier": {"bar": "missed, with an error in a change of substrate of 0.63 eV, against a bar of 0.40 and 1.31 for predicting no change", "least_change_taken_as_resolved": "0.65 eV"}, "hole barrier": {"bar": "missed, with an error in a change of substrate of 0.80 eV, against a bar of 0.40 and 1.71 for predicting no change", "least_change_taken_as_resolved": "0.8 eV"}}, "failed": {"a barrier's change between two metals on one substrate": "an error of 0.44 eV, against a bar of 0.40 and 0.38 for predicting no change", "work of separation": "an error in a change of 1.04 J/m², against a bar of 0.45 and 0.54 for predicting no change"}}, "known_limit": "Against measurements of liquid metals on crystals with a gap, this method's works of separation did worse than predicting no change. They are those of ideal, clean faces, and can be many times the measured ones, above all on diamond, SiC and nitrides. Our DFT code often warns that a k-mesh, which is shifted off Γ, lacks the crystal's symmetry. For 107 bulk crystals with that warning, the HSE06 gaps were within 0.1 eV of VASP's. Its effect on the slabs is untested.", "warnings": ["Nothing tests how far the two crystals would react in time, or whether this interface could be grown. Other faces, endings or oxygen contents can give very different values."], "caution": "Some of these results are doubtful; see the notes after them.", "substrate": {"formula": "CdSnAs2", "space_group": "I-42d", "lattice_lengths_A": [6.121, 6.121, 11.989], "face": "(110)", "cells_in_the_ending": 1, "outer_planes_before_relaxing": "CdSnAs₂, CdSnAs₂ at 2.2 Å", "on_the_relaxed_bare_face": "each element's outermost atom lies at a depth of 0.0 Å for As, 0.9 Å for Cd and 0.9 Å for Sn", "hse06_gap_eV": 0.19, "r2scan_rvv10_gap_without_spin_orbit_coupling_eV": 0.05, "spin_orbit_coupling_included": true, "bare_ionisation_energy_eV": 5.1, "bare_electron_affinity_eV": 4.9}, "film": {"formula": "Ti5Te4", "space_group": "I4/m", "lattice_lengths_A": [10.152, 10.152, 3.738], "face": "(110)", "cells_in_the_ending": 1, "outer_planes_before_relaxing": "TiTe, Te at 0.8 Å, Ti at 2.0 Å, Ti at 2.4 Å", "on_the_relaxed_bare_face": "each element's outermost atom lies at a depth of 0.0 Å for Te and 0.5 Å for Ti", "note": "The lattice lengths are the unstrained crystal's, and the bare levels the strained film's.", "bare_work_function_eV": 3.75}, "fit": "2 cells of Ti₅Te₄(110) on 1 of CdSnAs₂(110), with [1-1-1] along [1-11], in 51.9 Å² and 80 atoms; the film is strained by +1.8% and −5.0% in the plane and +1.3% along its normal", "values": {"electron_barrier_eV": 0.11, "hole_barrier_eV": 0.08, "work_of_separation_J_per_m2": 0.88, "shortest_distance_across_A": 2.49, "interface_dipole_eV": -1.27}, "standard_errors": {"electron_barrier_eV": 0.2, "hole_barrier_eV": 0.2, "interface_dipole_eV": 0.2}, "definitions": {"electron_barrier_eV": "The substrate's conduction edge less the Fermi level.", "hole_barrier_eV": "The Fermi level less the substrate's valence edge.", "work_of_separation_J_per_m2": "The energy to part the interface into two relaxed slabs, with the film still strained.", "shortest_distance_across_A": "The shortest distance between an atom of the substrate and one of the film.", "interface_dipole_eV": "How far joining raises the film's levels against the substrate's, from where a common vacuum level puts them.", "standard_errors": "Rough allowances for tied endings, a field in a slab, charge in r²SCAN's bands or a semimetal's gap on the k-mesh. They aren't statistical, and leave out the method's own error."}, "search": ["the learned potential PET-MAD, with D3's dispersion, relaxed 32 placings, and has a work of separation of 0.94 J/m² for this one", "CdSnAs₂ ends, before relaxing and in one cell of its face, in CdSnAs₂, CdSnAs₂ at 2.2 Å", "Ti₅Te₄ ends, before relaxing and in one cell of its face, in TiTe, Te at 0.8 Å, Ti at 2.0 Å, Ti at 2.4 Å"], "other_endings": [], "bonding": "shortest distance across 2.49 Å (Ti–As, the film's atom first); contacts within 1.17 times their covalent radii and 0.7 Å of both atoms' shortest: Ti–As 1.9 per nm² at 2.49 Å, Ti–Sn 1.9 per nm² at 2.91 Å", "structure": {"cell_A": [[7.394, 0.0, 0.0], [-2.326, 7.018, 0.0], [0.0, 0.0, 50.4]], "symbols": "As Cd Sn As As Cd Sn As As Cd Sn As As Cd Sn As As Cd Sn As As Cd Sn As As Cd Sn As As Cd Sn As As Cd Sn As As Cd Sn As As Cd Sn As Te Ti Te Ti Ti Ti Te Ti Te Te Ti Te Ti Ti Ti Te Ti Te Te Ti Te Ti Ti Ti Te Ti Te Te Ti Te Ti Ti Ti Te Ti Te", "substrate_atoms": 44, "positions_from_the_learned_potential_A": [[2.46, 6.3, 6.81], [2.22, 3.85, 7.67], [6.97, 0.18, 7.67], [-0.15, 2.71, 7.08], [-1.07, 6.18, 9.36], [1.46, 6.98, 9.2], [6.2, 3.55, 9.33], [3.75, 2.62, 9.4], [0.03, 2.66, 11.5], [7.38, 0.01, 11.55], [2.51, 3.5, 11.53], [2.56, 6.13, 11.5], [3.74, 2.62, 13.66], [-1.16, 3.51, 13.68], [1.37, 7.02, 13.68], [-1.1, 6.16, 13.7], [2.6, 6.16, 15.83], [2.53, 3.51, 15.84], [-2.33, 7.02, 15.84], [0.04, 2.62, 15.86], [-1.12, 6.13, 17.99], [1.37, 7.02, 18.01], [-1.16, 3.51, 18.01], [3.76, 2.65, 18.03], [0.06, 2.65, 20.15], [-2.33, 7.02, 20.17], [2.53, 3.51, 20.17], [2.57, 6.13, 20.19], [3.74, 2.62, 22.32], [-1.16, 3.51, 22.34], [1.37, 7.02, 22.34], [-1.1, 6.16, 22.36], [2.58, 6.17, 24.51], [2.54, 3.53, 24.49], [-0.0, 0.02, 24.5], [0.06, 2.63, 24.48], [-1.13, 6.14, 26.65], [3.67, 0.08, 26.69], [-1.15, 3.5, 26.64], [3.75, 2.7, 26.67], [0.06, 2.76, 28.82], [6.93, 0.19, 28.39], [2.64, 3.41, 28.96], [2.26, 6.08, 28.95], [1.26, 6.08, 43.59], [3.71, 4.89, 43.07], [-0.03, 0.2, 42.77], [2.39, 0.64, 41.56], [3.91, 3.02, 41.06], [5.42, 5.4, 40.69], [0.46, 5.85, 39.49], [4.08, 1.14, 38.83], [4.28, 6.98, 38.67], [2.99, 0.83, 36.3], [3.18, 6.67, 36.14], [-1.76, 5.47, 35.49], [0.68, 5.95, 34.3], [3.37, 4.79, 33.87], [7.21, 0.15, 33.42], [2.27, 0.59, 32.18], [2.38, 6.35, 31.46], [4.92, 5.23, 31.43], [2.43, 2.57, 43.59], [4.87, 1.38, 43.07], [-1.2, 3.71, 42.77], [1.23, 4.15, 41.56], [2.74, 6.53, 41.06], [6.59, 1.89, 40.69], [1.63, 2.35, 39.49], [2.92, 4.65, 38.83], [5.44, 3.47, 38.67], [1.83, 4.33, 36.3], [4.35, 3.16, 36.14], [-0.59, 1.95, 35.49], [1.88, 2.4, 34.28], [4.5, 1.26, 33.93], [6.02, 3.64, 33.45], [1.06, 4.12, 32.24], [3.5, 2.95, 31.72], [5.95, 1.72, 31.5]], "relaxed_positions_A": [[2.46, 6.3, 6.81], [2.22, 3.85, 7.67], [6.97, 0.18, 7.67], [-0.15, 2.71, 7.08], [-1.07, 6.18, 9.36], [1.46, 6.98, 9.2], [6.2, 3.55, 9.33], [3.75, 2.62, 9.4], [0.03, 2.66, 11.5], [7.38, 0.01, 11.55], [2.51, 3.5, 11.53], [2.56, 6.13, 11.5], [3.74, 2.62, 13.66], [-1.16, 3.51, 13.68], [1.37, 7.02, 13.68], [-1.1, 6.16, 13.7], [2.6, 6.16, 15.83], [2.53, 3.51, 15.84], [-2.33, 7.02, 15.84], [0.04, 2.62, 15.86], [-1.12, 6.13, 17.99], [1.37, 7.02, 18.01], [-1.16, 3.51, 18.01], [3.76, 2.65, 18.03], [0.06, 2.65, 20.15], [-2.33, 7.02, 20.17], [2.53, 3.51, 20.17], [2.57, 6.13, 20.19], [3.74, 2.62, 22.32], [-1.16, 3.51, 22.34], [1.37, 7.02, 22.34], [-1.1, 6.16, 22.36], [2.59, 6.16, 24.49], [2.53, 3.51, 24.49], [0.0, -0.0, 24.49], [0.04, 2.61, 24.5], [-1.12, 6.09, 26.63], [3.69, 0.05, 26.68], [-1.18, 3.47, 26.65], [3.73, 2.68, 26.68], [0.04, 2.69, 28.81], [6.92, 0.13, 28.34], [2.63, 3.37, 28.97], [2.24, 6.06, 29.01], [1.32, 6.12, 43.61], [3.76, 4.92, 43.09], [0.02, 0.23, 42.8], [2.44, 0.67, 41.58], [3.96, 3.05, 41.09], [5.47, 5.43, 40.71], [0.51, 5.89, 39.52], [4.13, 1.17, 38.85], [4.33, 7.01, 38.69], [3.04, 0.86, 36.33], [3.23, 6.7, 36.17], [-1.73, 5.5, 35.46], [0.76, 5.95, 34.33], [3.37, 4.82, 33.89], [7.17, 0.19, 33.39], [2.26, 0.59, 32.24], [2.33, 6.48, 31.46], [4.88, 5.21, 31.44], [2.48, 2.61, 43.61], [4.92, 1.42, 43.09], [-1.15, 3.74, 42.8], [1.28, 4.18, 41.58], [2.79, 6.56, 41.09], [6.64, 1.92, 40.71], [1.68, 2.38, 39.52], [2.97, 4.68, 38.85], [5.49, 3.51, 38.69], [1.88, 4.37, 36.33], [4.4, 3.19, 36.17], [-0.55, 1.97, 35.48], [1.91, 2.46, 34.28], [4.54, 1.3, 33.9], [6.07, 3.65, 33.46], [1.09, 4.17, 32.24], [3.5, 2.89, 31.7], [6.0, 1.79, 31.43]], "largest_force_eV_per_A": 0.068}, "notes_on_the_results": {"warnings": ["r²SCAN inverts CdSnAs₂'s bands, at least with spin–orbit coupling, so its shifts are those of its p and s levels at Γ, which were told apart once beforehand. Its edges are less sure for that.", "The Fermi level has reached r²SCAN's own conduction band, whose carriers hold it back, so the barriers are less sure. The edges are read just behind the relaxed atoms."]}, "run_times": ["structure search with the learned potential PET-MAD and D3 (80 atoms): 201 s on 16 vCPUs (Intel Xeon).", "r²SCAN+rVV10 potentials and edges of a bulk crystal in our DFT code (8 atoms): 7 s on 16 vCPUs (AMD EPYC).", "HSE06 band edges of a bulk crystal in our DFT code (8 atoms): 13 s on 16 vCPUs (AMD EPYC).", "r²SCAN+rVV10 relaxation of a slab in our DFT code, 3 runs (36 to 80 atoms): 43 to 190 s each on 16 vCPUs (AMD EPYC, Intel Xeon).", "r²SCAN+rVV10 single point of a slab in our DFT code, 3 runs (36 to 80 atoms): 78 to 253 s each on 16 vCPUs (AMD EPYC, Intel Xeon)."]}